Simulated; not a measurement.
{"formula": "RbTa3O6(SeO3)2", "space_group": "P-3m1", "property": "effective masses", "method": {"name": "r²SCAN without spin–orbit coupling or phonons, as the bare bands' conductivity masses, averaged over each edge's carriers at 300 K", "program": "The DFT code and BoltzTraP2 26.3.1", "known_error": "In our tests against HSE06 with spin–orbit coupling, r²SCAN's mean masses were 8% off for the electrons of 12 semiconductors and 13% off for the holes of nine, which were mostly too light."}, "notes": ["A carrier's mass is the harmonic mean over directions.", "The distance to the next band is the least at one k-point, among the states within 0.1 eV of the edge.", "Spin–orbit coupling on its heavy atoms can change the masses markedly.", "Values are capped at 50 mₑ. A heavier mass is only rough, and the interpolation's noise can make it far too light.", "The remaining notes are on the crystal's structure and ground state.", "In a wide-gap oxide of Ti, V, Nb, Ta, Mo or W, the gap in r²SCAN is typically 0 to 15% below the measured edge of absorption, by our tests."], "structure": {"cell": {"a": 5.541, "c": 10.299}, "sites": [["Rb", "1a", 0, 0, 0], ["Ta", "1b", 0, 0, 0.5], ["Ta", "2d", "1/3", "2/3", 0.2941], ["Se", "2d", "1/3", "2/3", 0.7594], ["O", "6i", 0.1657, 0.8343, 0.3877], ["O", "6i", 0.4926, 0.5074, 0.8352]], "relaxed_in": "r²SCAN", "starting_structure": "a guess, made by putting other elements into another crystal's structure, and relaxing or resizing it with learned potentials"}, "values": {"electron_mass_mₑ": 1.2, "electron_masses_by_direction_mₑ": {"in the ab plane": 0.8, "along c": "over 50"}, "electron_density_of_states_mass_mₑ": 1.9, "effective_density_of_conduction_states_at_300_K_per_cm3": 6.4e+19, "conduction_bottom_at": "Γ", "distance_to_the_next_conduction_band_eV": 0.15, "hole_mass_mₑ": 2.9, "hole_masses_by_direction_mₑ": {"in the ab plane": 1.9, "along c": "over 50"}, "hole_density_of_states_mass_mₑ": 3.8, "effective_density_of_valence_states_at_300_K_per_cm3": 1.9e+20, "valence_top_at": "Γ", "distance_to_the_next_valence_band_eV": 0.04}, "ground_state": {"method": "r²SCAN", "program": "dft", "energy_above_hull_meV_per_atom": 0, "magnetic_order": "none"}, "notes_on_the_results": {"notes": ["Electrons, whose edge lies at Γ: 0.80 mₑ in the ab plane and 94 along c, with a harmonic mean of 1.19. Their density-of-states mass, with all bands and valleys, is 1.88 mₑ. At the edge's own wavevector, the next band lies 0.21 eV higher. Among the states within 0.1 eV of the edge, that vertical distance falls to about 0.15 eV.", "Holes, whose edge lies at Γ: 1.95 mₑ in the ab plane and 190 along c, with a harmonic mean of 2.91. Their density-of-states mass, with all bands and valleys, is 3.81 mₑ. At the edge's own wavevector, the next band lies 0.18 eV lower. Among the states within 0.1 eV of the edge, that vertical distance falls to about 0.04 eV."]}, "run_times": {"this_property": ["r²SCAN single point with band energies, 2 runs (18 atoms, 48 k-points): 8 s (bands at 2 k-points) and 16 s (bands at 31 k-points) on 4 vCPUs (Intel Xeon).", "r²SCAN single point with band energies, 4 runs (18 atoms, 48 k-points): from 10 s (bands at 187 k-points) to 22 s (bands at 320 k-points) on 16 vCPUs (AMD EPYC), summing to 59 s.", "BoltzTraP2, band interpolation and Boltzmann transport (18 atoms, 8 bands, 454 irreducible k-points): 5 s on 4 vCPUs (Intel Xeon).", "Together these used 18 vCPU-minutes."]}}